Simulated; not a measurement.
{"material": "P3₁21 GaPO₄(0001) on R-3 CaSnO₃(0001)", "family": "junctions of semiconductors and insulators", "design": {"substrate": "CaSnO3 R-3", "film": "GaPO4", "fit": 1}, "method": "One abrupt interface between two stoichiometric slabs in vacuum, at 0 K, with the film strained to the substrate. Indices are on the axes of each space group's standard setting. Each crystal was relaxed beforehand in r²SCAN+rVV10 in VASP. The learned potential PET-MAD ranked its faces and endings, and with D3 chose the arrangement, and but for magnetic metals and some other magnets set the film's thinning and inner displacements and each slab's far face, which DFT holds as they are. r²SCAN+rVV10 in our DFT code (PAW, 480 eV, dipole correction) relaxed up to 6 Å on each side of the interface, and the same atoms of each slab alone, for up to three pairs of endings. The values are those of the pair with the highest work of separation less the cost of its two cuts, which is the potential's less what the bare slabs gain in DFT. That pair's bare film is then compared, by its shape, with a table, made once beforehand, of the substrates that this library's calculations relaxed for the same cut of its face. Here the most like of them lies clearly above the lowest in a cell that tiles this one, of those with no more paired anions. So the film is also started from that lowest slab, strained to fit, and relaxed and run in the same way as the search's. It ends 0.36 J/m² lower, so the work of separation, the film's bare levels and the dipole are that film's. The field that carries the film's band edges to the interface in the joined cell is still fitted with the search's own film. Band edges are those of the unstrained bulk crystals in HSE06, plus any spin–orbit shift, lined up by the atoms' potentials in each slab's middle, and followed to the interface along any field there. The spin–orbit shifts of CaSnO₃ and GaPO₄ are from r²SCAN in VASP.", "check_against_measurements": {"summary": "The valence offsets were compared with published measurements on 103 pairs, whatever face was measured, and the conduction offsets on 40, many of them derived from measured gaps. They were 0.91 and 0.93 eV off (root mean square). Half of the valence offsets were within 0.38 eV, but 19 missed by over 1 eV, and the worst by 3.9 eV. Sorted afterwards, those with a face that is said to be made neutral by a partly filled plane, or with a warning of a field, did no better than predicting no change, and those with a gap of over 6 eV were about 1.2 eV off. The work and the dipole are unchecked. About a fifth of the library was added after this comparison: most of its magnets, ordered alloys and semimetals, every crystal of over 24 atoms, and those with Pr, Nd or a noble gas.", "properties": {"valence offset": {"bar": "missed, with a mean error in a change of 0.92 eV, against a bar of 0.35 and 1.76 for predicting no change", "least_change_taken_as_resolved": "0.95 eV"}, "conduction offset": {"bar": "missed, with a mean error in a change of 0.70 eV, against a bar of 0.35 and 1.42 for predicting no change", "least_change_taken_as_resolved": "0.95 eV"}}}, "known_limit": "Our DFT code often warns that a k-mesh, which is shifted off Γ, lacks the crystal's symmetry. For 107 bulk crystals with that warning, the HSE06 gaps were within 0.1 eV of VASP's. Its effect on the slabs is untested.", "warnings": ["Nothing tests how far the two crystals would react in time, or whether this interface could be grown. Other faces, endings or oxygen contents can give very different values."], "caution": "Some of these results are doubtful; see the notes after them.", "substrate": {"formula": "CaSnO3", "space_group": "R-3", "lattice_lengths_A": [5.504, 5.504, 15.254], "face": "(0001)", "cells_in_the_ending": 1, "outer_planes_before_relaxing": "Ca, O₃ at 0.9 Å, Sn at 1.9 Å, Sn at 2.3 Å", "on_the_relaxed_bare_face": "each element's outermost atom lies at a depth of 0.0 Å for Ca, 0.6 Å for O and 1.6 Å for Sn", "hse06_gap_eV": 4.8, "r2scan_rvv10_gap_without_spin_orbit_coupling_eV": 3.74, "spin_orbit_coupling_included": true, "bare_ionisation_energy_eV": 5.33, "bare_electron_affinity_eV": 0.54}, "film": {"formula": "GaPO4", "space_group": "P3_121", "lattice_lengths_A": [4.842, 4.842, 11.032], "face": "(0001)", "cells_in_the_ending": 2, "outer_planes_before_relaxing": "Ga, O₂ at 0.6 Å, O₂ at 1.4 Å, P₂ at 1.8 Å", "on_the_relaxed_bare_face": "each element's outermost atom lies at a depth of 0.0 Å for O, 0.4 Å for Ga and 1.2 Å for P", "note": "The lattice lengths are the unstrained crystal's, and the bare levels the strained film's.", "hse06_gap_eV": 6.71, "r2scan_rvv10_gap_without_spin_orbit_coupling_eV": 5.38, "spin_orbit_coupling_included": true, "bare_ionisation_energy_eV": 8.82, "bare_electron_affinity_eV": 2.1}, "fit": "4 cells of GaPO₄(0001) on 3 of CaSnO₃(0001), with [2-1-10] along [10-10], in 78.7 Å² and 264 atoms; the film is strained by −1.6% and −1.6% in the plane and +1.5% along its normal", "values": {"valence_offset_eV": -0.42, "conduction_offset_eV": 1.5, "work_of_separation_J_per_m2": 1.89, "shortest_distance_across_A": 1.84, "interface_dipole_eV": 3.07, "alignment": "straddling (type I), with the lower conduction edge in CaSnO₃ and the higher valence edge in CaSnO₃"}, "standard_errors": {}, "definitions": {"valence_offset_eV": "The film's valence edge less the substrate's.", "conduction_offset_eV": "The film's conduction edge less the substrate's.", "work_of_separation_J_per_m2": "The energy to part the interface into two relaxed slabs, with the film still strained.", "shortest_distance_across_A": "The shortest distance between an atom of the substrate and one of the film.", "interface_dipole_eV": "How far joining raises the film's levels against the substrate's, from where a common vacuum level puts them."}, "search": ["the learned potential PET-MAD, with D3's dispersion, relaxed 32 placings, and has a work of separation of 2.26 J/m² for this one, against its own bare slabs", "CaSnO₃ ends, before relaxing and in one cell of its face, in Ca, O₃ at 0.9 Å, Sn at 1.9 Å, Sn at 2.3 Å", "GaPO₄(0001) is made neutral by a partly filled outer plane, and ends, before relaxing and in 2 cells of its face, in Ga, O₂ at 0.6 Å, O₂ at 1.4 Å, P₂ at 1.8 Å", "GaPO₄ is chiral, and the search may have laid it in either hand"], "other_endings": [], "bonding": "shortest distance across 1.84 Å (Ga–O, the film's atom first); contacts within 1.17 times their covalent radii and 0.7 Å of both atoms' shortest: Ga–O 6.4 per nm² at 1.84–1.96 Å, O–Ca 12.7 per nm² at 2.24–2.62 Å, P–Ca 2.5 per nm² at 2.90–2.96 Å", "structure": {"cell_A": [[0.0, 9.532, 0.0], [-8.255, -4.766, 0.0], [0.0, 0.0, 56.0]], "symbols": "Ca O O O Sn Sn O O O Ca Ca O O O Sn Sn O O O Ca Ca O O O Sn Sn O O O Ca Ca O O O Sn Sn O O O Ca Ca O O O Sn Sn O O O Ca Ca O O O Sn Sn O O O Ca Ca O O O Sn Sn O O O Ca Ca O O O Sn Sn O O O Ca Ca O O O Sn Sn O O O Ca Ca O O O Sn Sn O O O Ca Ca O O O Sn Sn O O O Ca Ca O O O Sn Sn O O O Ca Ga O O O O P P O O O O Ga Ga O O O O P P O O O O Ga Ga O O O O P P O O O O Ga Ga O O O O P P O O O O Ga Ga O O O O P P O O O O Ga Ga O O O O P P O O O O Ga Ga O O O O P P O O O O Ga Ga O O O O P P O O O O Ga Ga O O O O P P O O O O Ga Ga O O O O P P O O O O Ga Ga O O O O P P O O O O Ga Ga O O O O P P O O O O Ga", "substrate_atoms": 120, "positions_from_the_learned_potential_A": [[-5.5, -0.0, 7.25], [-4.43, 1.77, 7.92], [-2.07, 0.04, 7.92], [-1.75, 2.96, 7.92], [-5.5, 3.18, 8.94], [-2.75, 1.59, 9.16], [-3.85, 3.0, 10.23], [-6.18, 4.7, 10.23], [-6.48, 1.83, 10.23], [-5.5, -0.0, 11.18], [-5.5, 3.18, 12.05], [-1.63, 0.17, 12.99], [-2.09, 3.27, 12.99], [-4.54, 1.32, 12.99], [-2.75, 1.59, 13.97], [-5.5, 0.0, 14.35], [-1.12, 1.42, 15.32], [-3.42, 3.08, 15.32], [-3.71, 0.26, 15.32], [-5.5, 3.18, 16.26], [-2.75, 1.59, 17.14], [-7.13, 3.35, 18.08], [-4.84, 1.68, 18.08], [-4.54, 4.5, 18.08], [-2.75, 4.77, 19.05], [-5.5, 3.18, 19.43], [-6.63, 4.6, 20.4], [-6.17, 1.5, 20.4], [-3.71, 3.44, 20.4], [-2.75, 1.6, 21.28], [-5.45, -0.03, 22.22], [-4.37, 1.76, 23.07], [-2.07, 0.11, 23.12], [-1.77, 2.85, 23.01], [-5.52, 3.14, 24.04], [-2.75, 1.62, 24.44], [-3.74, 3.3, 25.1], [-5.99, 4.61, 25.63], [-6.44, 1.82, 25.37], [-2.19, 6.88, 27.25], [-8.25, 4.77, 7.25], [-7.18, -3.0, 7.92], [-4.82, 4.81, 7.92], [-4.5, -1.81, 7.92], [-8.25, -1.59, 8.94], [-5.5, 6.35, 9.16], [-6.6, -1.76, 10.23], [-0.67, 4.7, 10.23], [-0.98, 1.83, 10.23], [-8.25, 4.76, 11.18], [-0.0, 3.18, 12.05], [-4.38, 4.94, 12.99], [-4.84, -1.5, 12.99], [-7.29, -3.44, 12.99], [-5.5, -3.18, 13.97], [-8.26, -4.77, 14.35], [-3.88, 6.18, 15.32], [-6.17, -1.68, 15.32], [-6.47, 5.03, 15.32], [-0.0, 3.18, 16.26], [-5.5, -3.18, 17.14], [-1.63, 3.35, 18.08], [-7.59, -3.08, 18.08], [-7.29, -0.26, 18.08], [-5.5, -0.0, 19.05], [-8.26, -1.59, 19.43], [-1.12, 4.6, 20.4], [-0.67, 1.5, 20.4], [-6.47, -1.32, 20.4], [-5.51, 6.35, 21.31], [-8.25, -4.73, 22.24], [-7.12, -2.92, 23.2], [-5.01, 4.89, 23.08], [-4.52, -1.86, 23.33], [-0.07, 3.25, 24.02], [-5.54, -3.19, 24.53], [-6.69, -1.91, 25.75], [-0.74, 4.66, 25.27], [-0.93, 1.88, 25.38], [-5.43, 0.03, 26.6], [-2.75, 4.77, 7.25], [-1.68, 6.53, 7.92], [-7.57, 0.04, 7.92], [-7.26, 2.96, 7.92], [-2.75, 7.94, 8.94], [-8.25, 1.59, 9.16], [-1.1, 7.77, 10.23], [-3.42, -0.07, 10.23], [-3.73, 6.6, 10.23], [-2.75, 4.76, 11.18], [-2.75, -1.59, 12.05], [-7.13, 0.17, 12.99], [-7.59, 3.27, 12.99], [-1.79, 6.09, 12.99], [-0.0, 6.36, 13.97], [-2.75, 4.77, 14.35], [-6.63, 1.42, 15.32], [-0.67, 7.85, 15.32], [-0.96, 5.03, 15.32], [-2.75, -1.59, 16.26], [-0.0, 6.36, 17.14], [-4.38, -1.42, 18.08], [-2.09, 6.45, 18.08], [-1.79, -0.26, 18.08], [-0.0, -0.0, 19.05], [-2.75, -1.59, 19.43], [-3.88, -0.17, 20.4], [-3.42, 6.26, 20.4], [-0.96, 8.21, 20.4], [-0.01, 6.35, 21.28], [-2.81, 4.77, 22.35], [-1.66, 6.6, 23.1], [-7.54, 0.1, 23.02], [-7.33, 2.92, 23.11], [-2.68, -1.52, 24.19], [-0.01, 6.3, 24.4], [-1.05, 7.72, 25.48], [-3.49, -0.02, 25.37], [-3.72, 6.17, 25.52], [-7.36, 3.26, 27.04], [-8.25, 1.91, 48.31], [-1.8, 6.02, 48.75], [-2.78, 0.6, 48.7], [-1.16, 7.66, 47.2], [-1.07, 2.36, 47.97], [-2.27, 6.61, 47.39], [-2.24, 1.6, 47.51], [-7.79, 0.2, 47.28], [-3.43, 2.5, 47.08], [-2.25, 5.55, 46.27], [-2.07, 0.62, 46.3], [-0.72, 4.75, 45.61], [-4.6, 2.36, 45.71], [-0.77, 3.1, 44.94], [-4.9, 0.79, 44.84], [-8.17, 0.91, 44.25], [-4.02, 3.31, 44.2], [-0.11, 7.12, 43.75], [-4.24, 4.74, 43.75], [-2.88, 5.35, 43.38], [-2.88, 0.59, 43.38], [-1.02, 7.25, 42.52], [-1.02, 2.49, 42.52], [-2.39, 6.25, 41.87], [-2.39, 1.49, 41.87], [-7.83, 0.16, 41.2], [-3.7, 2.54, 41.2], [-1.91, 5.27, 40.41], [-1.91, 0.5, 40.41], [-0.52, 4.73, 40.01], [-4.65, 2.35, 40.01], [-0.67, 3.25, 39.65], [-4.8, 0.86, 39.65], [-8.22, 0.69, 38.79], [-4.09, 3.07, 38.79], [-0.14, 7.14, 38.14], [-4.27, 4.75, 38.14], [-2.7, 5.36, 37.47], [-2.7, 0.6, 37.47], [-1.23, 7.21, 36.67], [-1.23, 2.45, 36.67], [-2.39, 6.28, 36.28], [-2.39, 1.52, 36.28], [-7.73, 0.0, 35.92], [-3.6, 2.39, 35.92], [-2.04, 5.43, 35.05], [-2.04, 0.67, 35.05], [-0.5, 4.75, 34.4], [-4.62, 2.37, 34.4], [-0.76, 3.08, 33.74], [-4.88, 0.7, 33.74], [-8.14, 0.89, 32.94], [-4.01, 3.27, 32.94], [-0.11, 7.12, 32.54], [-4.25, 4.74, 32.54], [-2.87, 5.29, 32.14], [-2.9, 0.58, 32.14], [-1.02, 7.23, 31.31], [-1.06, 2.56, 31.34], [-2.34, 6.18, 30.64], [-2.52, 1.67, 30.72], [-7.75, 0.14, 29.99], [-3.92, 2.67, 30.12], [-1.75, 5.34, 29.09], [-1.95, 0.92, 29.14], [-0.3, 4.9, 28.68], [-4.78, 2.46, 28.86], [-0.43, 3.46, 28.15], [-5.11, 1.03, 28.56], [-8.06, 1.09, 27.63], [-4.11, 3.09, 27.64], [-4.25, 4.56, 26.5], [-4.13, -0.47, 48.31], [-5.93, -1.12, 48.75], [-6.91, 2.98, 48.7], [-5.28, 0.51, 47.2], [-5.19, 4.74, 47.97], [-6.4, -0.54, 47.39], [-6.37, 3.98, 47.51], [-3.66, 7.35, 47.28], [-7.55, 4.88, 47.08], [-6.38, -1.6, 46.27], [-6.19, 3.0, 46.3], [-4.84, -2.4, 45.61], [-0.47, -0.03, 45.71], [-4.9, 5.48, 44.94], [-0.78, 7.93, 44.84], [-4.05, -1.47, 44.25], [-8.15, -3.84, 44.2], [-4.24, -0.03, 43.75], [-0.11, 2.36, 43.75], [-7.01, -1.8, 43.38], [-7.01, 2.97, 43.38], [-5.15, 0.1, 42.52], [-5.15, 4.87, 42.52], [-6.51, -0.9, 41.87], [-6.51, 3.87, 41.87], [-3.7, 7.31, 41.2], [-7.83, 4.93, 41.2], [-6.04, -1.88, 40.41], [-6.04, 2.89, 40.41], [-4.65, -2.42, 40.01], [-0.52, -0.04, 40.01], [-4.8, 5.63, 39.65], [-0.67, 8.01, 39.65], [-4.09, -1.7, 38.79], [-8.22, -4.08, 38.79], [-4.27, -0.01, 38.14], [-0.14, 2.37, 38.14], [-6.82, -1.79, 37.47], [-6.82, 2.98, 37.47], [-5.36, 0.06, 36.67], [-5.36, 4.83, 36.67], [-6.51, -0.87, 36.28], [-6.51, 3.9, 36.28], [-3.6, 7.15, 35.92], [-7.73, 4.77, 35.92], [-6.17, -1.72, 35.05], [-6.17, 3.05, 35.05], [-4.62, -2.4, 34.4], [-0.5, -0.02, 34.4], [-4.88, 5.46, 33.74], [-0.76, 7.84, 33.74], [-4.01, -1.49, 32.94], [-8.14, -3.88, 32.94], [-4.25, -0.03, 32.54], [-0.12, 2.36, 32.54], [-7.01, -1.84, 32.15], [-7.01, 2.94, 32.15], [-5.14, 0.08, 31.31], [-5.17, 4.93, 31.32], [-6.47, -0.96, 30.64], [-6.62, 4.01, 30.72], [-3.72, 7.14, 29.99], [-8.06, -4.52, 30.22], [-6.07, -2.12, 29.26], [-6.12, 3.25, 29.12], [-4.66, -2.49, 28.76], [-0.65, 0.14, 28.94], [-4.59, 5.63, 28.15], [-0.92, 8.24, 28.53], [-4.16, -1.51, 27.71], [-8.06, -4.05, 27.75], [-8.15, -2.45, 26.83]], "relaxed_positions_A": [[-5.5, -0.0, 7.25], [-4.43, 1.77, 7.92], [-2.07, 0.04, 7.92], [-1.75, 2.96, 7.92], [-5.5, 3.18, 8.94], [-2.75, 1.59, 9.16], [-3.85, 3.0, 10.23], [-6.18, 4.7, 10.23], [-6.48, 1.83, 10.23], [-5.5, -0.0, 11.18], [-5.5, 3.18, 12.05], [-1.63, 0.17, 12.99], [-2.09, 3.27, 12.99], [-4.54, 1.32, 12.99], [-2.75, 1.59, 13.97], [-5.5, 0.0, 14.35], [-1.12, 1.42, 15.32], [-3.42, 3.08, 15.32], [-3.71, 0.26, 15.32], [-5.5, 3.18, 16.26], [-2.75, 1.59, 17.14], [-7.13, 3.35, 18.08], [-4.84, 1.68, 18.08], [-4.54, 4.5, 18.08], [-2.75, 4.77, 19.05], [-5.5, 3.18, 19.43], [-6.63, 4.6, 20.4], [-6.17, 1.5, 20.4], [-3.71, 3.44, 20.4], [-2.75, 1.59, 21.28], [-5.45, -0.03, 22.22], [-4.37, 1.76, 23.07], [-2.06, 0.1, 23.12], [-1.77, 2.85, 23.01], [-5.52, 3.14, 24.05], [-2.75, 1.62, 24.44], [-3.73, 3.29, 25.11], [-6.0, 4.62, 25.62], [-6.44, 1.83, 25.38], [-2.18, 6.87, 27.24], [-8.25, 4.77, 7.25], [-7.18, -3.0, 7.92], [-4.82, 4.81, 7.92], [-4.5, -1.81, 7.92], [-8.25, -1.59, 8.94], [-5.5, 6.35, 9.16], [-6.6, -1.76, 10.23], [-0.67, 4.7, 10.23], [-0.98, 1.83, 10.23], [-8.25, 4.76, 11.18], [0.0, 3.18, 12.05], [-4.38, 4.94, 12.99], [-4.84, -1.5, 12.99], [-7.29, -3.44, 12.99], [-5.5, -3.18, 13.97], [-8.26, -4.77, 14.35], [-3.88, 6.18, 15.32], [-6.17, -1.68, 15.32], [-6.47, 5.03, 15.32], [0.0, 3.18, 16.26], [-5.5, -3.18, 17.14], [-1.63, 3.35, 18.08], [-7.59, -3.08, 18.08], [-7.29, -0.26, 18.08], [-5.5, 0.0, 19.05], [-8.26, -1.59, 19.43], [-1.12, 4.6, 20.4], [-0.67, 1.5, 20.4], [-6.47, -1.32, 20.4], [-5.51, 6.35, 21.3], [-8.24, -4.73, 22.24], [-7.11, -2.92, 23.21], [-5.02, 4.88, 23.08], [-4.51, -1.85, 23.34], [-0.07, 3.25, 24.03], [-5.53, -3.19, 24.53], [-6.69, -1.91, 25.75], [-0.72, 4.67, 25.28], [-0.95, 1.89, 25.39], [-5.41, 0.04, 26.61], [-2.75, 4.77, 7.25], [-1.68, 6.53, 7.92], [-7.57, 0.04, 7.92], [-7.26, 2.96, 7.92], [-2.75, 7.94, 8.94], [-8.25, 1.59, 9.16], [-1.1, 7.77, 10.23], [-3.42, -0.07, 10.23], [-3.73, 6.6, 10.23], [-2.75, 4.76, 11.18], [-2.75, -1.59, 12.05], [-7.13, 0.17, 12.99], [-7.59, 3.27, 12.99], [-1.79, 6.09, 12.99], [0.0, 6.36, 13.97], [-2.75, 4.77, 14.35], [-6.63, 1.42, 15.32], [-0.67, 7.85, 15.32], [-0.96, 5.03, 15.32], [-2.75, -1.59, 16.26], [0.0, 6.36, 17.14], [-4.38, -1.42, 18.08], [-2.09, 6.45, 18.08], [-1.79, -0.26, 18.08], [0.0, 0.0, 19.05], [-2.75, -1.59, 19.43], [-3.88, -0.17, 20.4], [-3.42, 6.26, 20.4], [-0.96, 8.21, 20.4], [-0.01, 6.36, 21.28], [-2.82, 4.77, 22.33], [-1.66, 6.59, 23.11], [-7.55, 0.09, 23.03], [-7.32, 2.93, 23.11], [-2.67, -1.52, 24.19], [-0.0, 6.31, 24.4], [-1.04, 7.71, 25.48], [-3.47, -0.02, 25.37], [-3.72, 6.17, 25.53], [-7.35, 3.26, 27.04], [-8.26, 1.91, 48.31], [-1.81, 6.02, 48.74], [-2.78, 0.6, 48.69], [-1.16, 7.66, 47.2], [-1.07, 2.35, 47.96], [-2.27, 6.61, 47.38], [-2.25, 1.6, 47.51], [-7.8, 0.2, 47.27], [-3.43, 2.5, 47.08], [-2.25, 5.55, 46.27], [-2.07, 0.62, 46.29], [-0.72, 4.75, 45.6], [-4.61, 2.36, 45.71], [-0.77, 3.1, 44.94], [-4.91, 0.78, 44.83], [-8.18, 0.91, 44.24], [-4.03, 3.31, 44.2], [-0.12, 7.12, 43.74], [-4.25, 4.74, 43.74], [-2.88, 5.35, 43.38], [-2.88, 0.58, 43.38], [-1.02, 7.25, 42.51], [-1.02, 2.49, 42.51], [-2.39, 6.25, 41.87], [-2.39, 1.49, 41.87], [-7.83, 0.16, 41.19], [-3.71, 2.54, 41.19], [-1.91, 5.27, 40.4], [-1.91, 0.5, 40.4], [-0.53, 4.73, 40.01], [-4.66, 2.35, 40.01], [-0.68, 3.24, 39.64], [-4.81, 0.86, 39.64], [-8.22, 0.68, 38.78], [-4.09, 3.07, 38.78], [-0.14, 7.13, 38.13], [-4.27, 4.75, 38.13], [-2.7, 5.36, 37.46], [-2.7, 0.59, 37.46], [-1.24, 7.21, 36.67], [-1.24, 2.45, 36.67], [-2.39, 6.28, 36.27], [-2.39, 1.51, 36.27], [-7.73, 0.0, 35.91], [-3.6, 2.38, 35.91], [-2.05, 5.43, 35.05], [-2.05, 0.66, 35.05], [-0.5, 4.75, 34.4], [-4.63, 2.36, 34.4], [-0.76, 3.08, 33.73], [-4.89, 0.69, 33.73], [-8.15, 0.89, 32.93], [-4.02, 3.27, 32.93], [-0.12, 7.12, 32.54], [-4.25, 4.74, 32.53], [-2.87, 5.28, 32.14], [-2.89, 0.58, 32.14], [-1.02, 7.24, 31.3], [-1.06, 2.56, 31.33], [-2.34, 6.17, 30.64], [-2.53, 1.67, 30.72], [-7.75, 0.14, 29.98], [-3.91, 2.68, 30.11], [-1.76, 5.33, 29.09], [-1.94, 0.93, 29.14], [-0.3, 4.88, 28.69], [-4.8, 2.44, 28.88], [-0.43, 3.45, 28.15], [-5.13, 1.0, 28.61], [-8.06, 1.08, 27.64], [-4.19, 3.06, 27.62], [-4.26, 4.55, 26.5], [-4.13, -0.48, 48.31], [-5.94, -1.13, 48.74], [-6.91, 2.98, 48.69], [-5.29, 0.51, 47.2], [-5.2, 4.74, 47.96], [-6.4, -0.54, 47.38], [-6.37, 3.98, 47.51], [-3.67, 7.35, 47.27], [-7.56, 4.88, 47.08], [-6.38, -1.6, 46.27], [-6.2, 3.0, 46.29], [-4.85, -2.4, 45.6], [-0.48, -0.03, 45.71], [-4.9, 5.48, 44.94], [-0.78, 7.93, 44.83], [-4.05, -1.47, 44.24], [-8.15, -3.84, 44.2], [-4.25, -0.03, 43.74], [-0.12, 2.36, 43.74], [-7.01, -1.8, 43.38], [-7.01, 2.97, 43.38], [-5.15, 0.1, 42.51], [-5.15, 4.87, 42.51], [-6.52, -0.9, 41.87], [-6.52, 3.87, 41.87], [-3.71, 7.31, 41.19], [-7.83, 4.93, 41.19], [-6.04, -1.88, 40.4], [-6.04, 2.88, 40.4], [-4.66, -2.42, 40.01], [-0.53, -0.04, 40.01], [-4.81, 5.63, 39.64], [-0.68, 8.01, 39.64], [-4.09, -1.7, 38.78], [-8.22, -4.08, 38.78], [-4.27, -0.02, 38.13], [-0.14, 2.37, 38.13], [-6.83, -1.79, 37.46], [-6.83, 2.98, 37.46], [-5.36, 0.06, 36.67], [-5.36, 4.83, 36.67], [-6.52, -0.87, 36.27], [-6.52, 3.9, 36.27], [-3.6, 7.15, 35.91], [-7.73, 4.77, 35.91], [-6.18, -1.72, 35.05], [-6.18, 3.05, 35.05], [-4.63, -2.4, 34.4], [-0.5, -0.02, 34.4], [-4.89, 5.46, 33.73], [-0.76, 7.84, 33.73], [-4.02, -1.5, 32.93], [-8.15, -3.88, 32.93], [-4.25, -0.03, 32.53], [-0.13, 2.36, 32.53], [-7.01, -1.84, 32.14], [-7.01, 2.95, 32.16], [-5.15, 0.08, 31.3], [-5.18, 4.93, 31.32], [-6.46, -0.97, 30.62], [-6.63, 4.02, 30.74], [-3.71, 7.14, 29.98], [-8.06, -4.51, 30.21], [-6.07, -2.14, 29.25], [-6.14, 3.22, 29.15], [-4.65, -2.5, 28.75], [-0.65, 0.14, 28.94], [-4.59, 5.61, 28.16], [-0.91, 8.24, 28.53], [-4.16, -1.53, 27.7], [-8.05, -4.05, 27.75], [-8.14, -2.46, 26.83]], "largest_force_eV_per_A": 0.04}, "notes_on_the_results": {"warnings": ["The slab of GaPO₄ carries a field, by which its levels are put 0.13 eV lower at the interface than in its middle. The values are less sure for that.", "Alone, the slab of GaPO₄ has states deep in its gap, as a face that isn't fully reconstructed does. Its bare levels, the dipole and the work may therefore be far from a real surface's, and so may the line-up where the crystals hardly bond.", "The joined cell has rearranged, moving an atom of Ca in CaSnO₃ by 2.3 Å, and another search could end elsewhere.", "Alone, the slab of GaPO₄ has rearranged, moving an atom of Ga by 3.9 Å. Its bare levels are that slab's, and the work is measured against it.", "The joined cell is the search's own, and wasn't started again from the lower bare film, so it may not be the lowest. A lower one would have a higher work, and could have another line-up and dipole.", "The comparison with measurements had each search's own bare slabs and joined cell, so it doesn't test a work that is found this way."]}, "run_times": ["structure search with the learned potential PET-MAD and D3 (264 atoms): 895 s on 16 vCPUs (Intel Xeon).", "r²SCAN+rVV10 potentials and edges of a bulk crystal in our DFT code, 2 runs (10 to 18 atoms): 6 to 11 s each on 16 vCPUs (AMD EPYC).", "HSE06 band edges of a bulk crystal in our DFT code, 2 runs (10 to 18 atoms): 16 to 25 s each on 16 vCPUs (AMD EPYC, Intel Xeon).", "r²SCAN+rVV10 relaxation of a slab in our DFT code, 3 runs (120 to 264 atoms): 127 to 339 s each on 16 vCPUs (AMD EPYC, Intel Xeon).", "r²SCAN+rVV10 single point of a slab in our DFT code (264 atoms): 758 s on 60 vCPUs (Intel Xeon).", "r²SCAN+rVV10 single point of a slab in our DFT code, 2 runs (120 to 144 atoms): 74 to 146 s each on 16 vCPUs (AMD EPYC).", "r²SCAN+rVV10 relaxation of the film that starts from the table's slab in our DFT code (144 atoms): 253 s on 16 vCPUs (Intel Xeon).", "r²SCAN+rVV10 single point of the film that starts from the table's slab in our DFT code (144 atoms): 122 s on 16 vCPUs (Intel Xeon).", "HSE06 band edges of CaSnO₃, at listed points and over the zone, in our DFT code (10 atoms): 15 s on 16 vCPUs (AMD EPYC).", "HSE06 band edges of GaPO₄, at listed points and over the zone, in our DFT code (18 atoms): 26 s on 16 vCPUs (AMD EPYC)."]}